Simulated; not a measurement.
{"formula": "Fr3BiO4", "space_group": "P-1", "property": "Bader charges", "method": {"name": "r²SCAN+rVV10, with Bader's analysis of the density", "program": "our DFT code", "known_error": "In our tests on over 100 crystals, our DFT code's and VASP's mean charges of an element differed by 0.01 e in the median, and by about 0.3 e at most, in perchlorates, where our DFT code's match a calculation with all the electrons."}, "notes": ["Sites are numbered by element in the order of the structure's list, and are given only where an element's atoms differ by 0.05 e or more.", "A Bader charge is not an oxidation state: in a salt it's usually smaller, and in an alloy it also counts how the atoms share the space.", "Our own script averages the atoms' charges, and gives any maximum of the density on a bond between two like atoms of a non-metal or metalloid to those atoms.", "The values leave out spin–orbit coupling.", "The remaining notes are on the crystal's structure and ground state.", "Nearly all the compounds of Fr from which the hull is built are copies of like elements' compounds, so a missing competing phase is likelier than usual.", "The gap in r²SCAN+rVV10 is typically 20 to 30% too narrow, by our tests."], "caution": "The crystal's structure or ground state is in some doubt; see the notes after the results.", "structure": {"cell": {"a": 6.855, "b": 7.598, "c": 8.91, "alpha": 114.5, "beta": 89.3, "gamma": 107.29}, "sites": [["Fr", "2i", 0.1663, 0.2465, 0.4134], ["Fr", "2i", 0.1793, 0.3089, 0.9232], ["Fr", "2i", 0.33, 0.7651, 0.8027], ["Bi", "2i", 0.3536, 0.7745, 0.3397], ["O", "2i", 0.0619, 0.5789, 0.3061], ["O", "2i", 0.3164, 0.8423, 0.1478], ["O", "2i", 0.3272, 0.988, 0.5763], ["O", "2i", 0.5048, 0.4389, 0.7081]], "relaxed_in": "r²SCAN+rVV10", "starting_structure": "a guess, made by putting other elements into another crystal's structure, with its cell estimated from like compounds, by learned potentials and a fit to DFT's volumes"}, "values": {"mean_charges_e": {"Fr": 0.85, "Bi": 2.35, "O": -1.22}, "charges_of_unlike_sites_e": {"O1": -1.25, "O2": -1.24, "O3": -1.18, "O4": -1.22}, "mean_basin_volumes_Å3": {"Fr": 38.2, "Bi": 15.5, "O": 17.3}}, "ground_state": {"method": "r²SCAN+rVV10", "program": "our DFT code", "energy_above_hull_meV_per_atom": 0, "magnetic_order": "none"}, "notes_on_the_results": {"notes": ["The remaining notes are on the crystal's structure and ground state.", "The crystal's relaxation moved far from the starting structure."]}, "run_times": {"this_property": ["Our DFT code, r²SCAN+rVV10 single point with Bader charges (16 atoms, 120 k-points): 45 s on 16 vCPUs (Intel Xeon)."]}}